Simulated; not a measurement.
{"material": "Pnma ScAlO₃(001) on I-42d CuAlS₂(110)", "family": "junctions of semiconductors and insulators", "design": {"substrate": "CuAlS2", "film": "ScAlO3", "fit": 1}, "method": "One abrupt interface between two stoichiometric slabs in vacuum, at 0 K, with the film strained to the substrate. Indices are on the axes of each space group's standard setting. Each crystal was relaxed beforehand in r²SCAN+rVV10 in VASP. The learned potential PET-MAD ranked its faces and endings, and with D3 chose the arrangement, and but for magnetic metals and some other magnets set the film's thinning and inner displacements and each slab's far face, which DFT holds as they are. r²SCAN+rVV10 in our DFT code (PAW, 480 eV, dipole correction) relaxed up to 6 Å on each side of the interface, and the same atoms of each slab alone, for up to three pairs of endings. The values are those of the pair with the highest work of separation less the cost of its two cuts, which is the potential's less what the bare slabs gain in DFT. Band edges are those of the unstrained bulk crystals in HSE06, plus any spin–orbit shift from r²SCAN in VASP, lined up by the atoms' potentials in each slab's middle, and followed to the interface along any field there.", "check_against_measurements": {"summary": "The valence offsets were compared with published measurements on 103 pairs, whatever face was measured, and the conduction offsets on 40, many of them derived from measured gaps. They were 0.91 and 0.93 eV off (root mean square). Half of the valence offsets were within 0.38 eV, but 19 missed by over 1 eV, and the worst by 3.9 eV. Sorted afterwards, those with a face that is said to be made neutral by a partly filled plane, or with a warning of a field, did no better than predicting no change, and those with a gap of over 6 eV were about 1.2 eV off. The work and the dipole are unchecked. About a fifth of the library was added after this comparison: most of its magnets, ordered alloys and semimetals, every crystal of over 24 atoms, and those with Pr, Nd or a noble gas.", "properties": {"valence offset": {"bar": "missed, with a mean error in a change of 0.92 eV, against a bar of 0.35 and 1.76 for predicting no change", "least_change_taken_as_resolved": "0.95 eV"}, "conduction offset": {"bar": "missed, with a mean error in a change of 0.70 eV, against a bar of 0.35 and 1.42 for predicting no change", "least_change_taken_as_resolved": "0.95 eV"}}}, "known_limit": "Our DFT code often warns that a k-mesh, which is shifted off Γ, lacks the crystal's symmetry. For 107 bulk crystals with that warning, the HSE06 gaps were within 0.1 eV of VASP's. Its effect on the slabs is untested.", "warnings": ["Nothing tests how far the two crystals would react in time, or whether this interface could be grown. Other faces, endings or oxygen contents can give very different values."], "substrate": {"formula": "CuAlS2", "space_group": "I-42d", "lattice_lengths_A": [5.277, 5.277, 10.446], "face": "(110)", "cells_in_the_ending": 1, "outer_planes_before_relaxing": "CuAlS₂, CuAlS₂ at 1.9 Å", "on_the_relaxed_bare_face": "each element's outermost atom lies at a depth of 0.0 Å for S, 0.9 Å for Cu and 0.9 Å for Al", "hse06_gap_eV": 3.14, "r2scan_rvv10_gap_without_spin_orbit_coupling_eV": 2.24, "spin_orbit_coupling_included": true, "bare_ionisation_energy_eV": 6.41, "bare_electron_affinity_eV": 3.27}, "film": {"formula": "ScAlO3", "space_group": "Pnma", "lattice_lengths_A": [5.224, 7.183, 4.926], "face": "(001)", "cells_in_the_ending": 1, "outer_planes_before_relaxing": "O₂, O at 0.4 Å, Sc₂Al₂ at 0.9 Å, O at 1.5 Å", "on_the_relaxed_bare_face": "each element's outermost atom lies at a depth of 0.0 Å for O, 0.6 Å for Sc and 0.9 Å for Al", "note": "The lattice lengths are the unstrained crystal's, and the bare levels the strained film's.", "hse06_gap_eV": 6.54, "r2scan_rvv10_gap_without_spin_orbit_coupling_eV": 5.15, "spin_orbit_coupling_included": false, "bare_ionisation_energy_eV": 7.68, "bare_electron_affinity_eV": 1.14}, "fit": "2 cells of ScAlO₃(001) on 2 of CuAlS₂(110), with [010] along [1-10], in 78.0 Å² and 240 atoms; the film is strained by +3.9% and +0.0% in the plane and −1.2% along its normal", "values": {"valence_offset_eV": -2.14, "conduction_offset_eV": 1.26, "work_of_separation_J_per_m2": 1.66, "shortest_distance_across_A": 1.76, "interface_dipole_eV": -0.87, "alignment": "straddling (type I), with the lower conduction edge in CuAlS₂ and the higher valence edge in CuAlS₂"}, "standard_errors": {}, "definitions": {"valence_offset_eV": "The film's valence edge less the substrate's.", "conduction_offset_eV": "The film's conduction edge less the substrate's.", "work_of_separation_J_per_m2": "The energy to part the interface into two relaxed slabs, with the film still strained.", "shortest_distance_across_A": "The shortest distance between an atom of the substrate and one of the film.", "interface_dipole_eV": "How far joining raises the film's levels against the substrate's, from where a common vacuum level puts them."}, "search": ["the learned potential PET-MAD, with D3's dispersion, relaxed 32 placings, and has a work of separation of 1.74 J/m² for this one", "CuAlS₂ ends, before relaxing and in one cell of its face, in CuAlS₂, CuAlS₂ at 1.9 Å", "ScAlO₃ ends, before relaxing and in one cell of its face, in O₂, O at 0.4 Å, Sc₂Al₂ at 0.9 Å, O at 1.5 Å"], "other_endings": [], "bonding": "shortest distance across 1.76 Å (O–Al, the film's atom first); contacts within 1.17 times their covalent radii and 0.7 Å of both atoms' shortest: O–Al 2.6 per nm² at 1.76 Å, O–Cu 2.6 per nm² at 2.05–2.06 Å, Sc–S 5.1 per nm² at 2.54–2.69 Å", "structure": {"cell_A": [[4.338, 6.073, 0.0], [-8.5, 6.073, 0.0], [0.0, 0.0, 51.2]], "symbols": "S Cu Al S S Cu Al S S Cu Al S S Cu Al S S Cu Al S S Cu Al S S Cu Al S S Cu Al S S Cu Al S S Cu Al S S Cu Al S S Cu Al S S Cu Al S S Cu Al S S Cu Al S S Cu Al S S Cu Al S S Cu Al S S Cu Al S S Cu Al S O O O Sc Al Al Sc O O O O O O Sc Al Al Sc O O O O O O Sc Al Al Sc O O O O O O Sc Al Al Sc O O O O O O Sc Al Al Sc O O O O O O Sc Al Al Sc O O O O O O Sc Al Al Sc O O O O O O Sc Al Al Sc O O O O O O Sc Al Al Sc O O O O O O Sc Al Al Sc O O O O O O Sc Al Al Sc O O O O O O Sc Al Al Sc O O O O O O Sc Al Al Sc O O O O O O Sc Al Al Sc O O O O O O Sc Al Al Sc O O O O O O Sc Al Al Sc O O O", "substrate_atoms": 80, "positions_from_the_learned_potential_A": [[-1.0, 5.33, 6.85], [-5.64, 6.25, 7.76], [-3.41, 9.49, 7.77], [-5.28, 8.42, 7.22], [0.04, 2.18, 9.03], [-1.89, 5.83, 8.87], [2.13, 3.02, 9.05], [2.25, 5.28, 9.12], [-5.29, 8.34, 10.91], [-3.12, 9.09, 10.87], [-5.27, 6.08, 10.91], [-0.98, 5.32, 10.94], [2.21, 5.33, 12.76], [2.17, 3.04, 12.79], [-2.08, 6.07, 12.79], [0.01, 2.26, 12.81], [-1.03, 5.29, 14.63], [-5.29, 6.07, 14.65], [-3.12, 9.11, 14.65], [-5.25, 8.37, 14.68], [0.04, 2.3, 16.49], [-2.08, 6.07, 16.52], [2.17, 3.04, 16.52], [2.18, 5.29, 16.54], [-5.28, 8.33, 18.36], [-3.12, 9.11, 18.38], [-5.29, 6.07, 18.38], [-1.0, 5.33, 18.41], [2.19, 5.34, 20.24], [-6.3, 9.11, 20.27], [-2.07, 6.09, 20.25], [0.04, 2.25, 20.24], [-1.0, 5.32, 22.07], [-5.32, 6.08, 21.99], [-3.1, 9.09, 22.17], [-5.22, 8.34, 22.13], [-0.06, 2.35, 23.86], [4.26, 6.12, 23.79], [-6.37, 9.05, 23.94], [2.19, 5.19, 24.05], [-7.42, 5.33, 6.85], [0.78, 6.25, 7.76], [-1.33, 3.42, 7.77], [-3.2, 2.35, 7.22], [-2.04, 8.26, 9.03], [-3.97, 11.91, 8.87], [0.05, 9.09, 9.05], [-4.16, 5.28, 9.12], [1.13, 8.34, 10.91], [-1.04, 3.02, 10.87], [1.15, 6.08, 10.91], [-7.4, 5.32, 10.94], [-4.21, 5.33, 12.76], [0.09, 9.11, 12.79], [4.34, 6.07, 12.79], [-2.07, 8.33, 12.81], [-3.11, 11.37, 14.63], [1.13, 6.07, 14.65], [-1.04, 3.04, 14.65], [-3.17, 2.3, 14.68], [-2.04, 8.37, 16.49], [4.34, 6.07, 16.52], [0.09, 9.11, 16.52], [-4.24, 5.29, 16.54], [1.14, 8.33, 18.36], [-1.04, 3.04, 18.38], [1.13, 6.07, 18.38], [-7.42, 5.33, 18.41], [-4.19, 5.3, 20.19], [0.09, 9.08, 20.26], [4.33, 6.06, 20.26], [-2.08, 8.35, 20.28], [-3.1, 11.35, 22.07], [1.19, 6.05, 22.2], [-1.08, 3.08, 22.02], [-3.17, 2.28, 22.14], [-1.88, 8.31, 23.92], [-2.28, 6.0, 23.77], [-4.16, 3.24, 23.92], [-4.48, 5.43, 23.98], [-1.69, 1.49, 44.35], [0.22, 4.16, 44.35], [2.67, 4.98, 44.0], [-5.75, 6.41, 43.71], [1.68, 3.45, 43.49], [3.79, 6.41, 43.48], [1.02, 6.16, 43.56], [0.95, 1.61, 43.35], [-3.6, 11.17, 42.64], [-5.23, 8.9, 42.64], [2.84, 6.63, 41.94], [1.17, 4.28, 41.95], [-1.24, 3.18, 41.73], [3.12, 4.65, 41.29], [-0.39, 4.88, 41.13], [1.77, 7.9, 41.12], [0.36, 2.04, 40.96], [-3.76, 9.57, 40.52], [-7.79, 6.19, 40.18], [-6.2, 8.41, 40.18], [-1.43, 1.64, 39.62], [0.16, 3.86, 39.62], [2.63, 5.01, 39.28], [-6.01, 6.59, 38.81], [1.74, 3.35, 38.69], [-0.43, 0.31, 38.69], [0.98, 6.18, 38.56], [0.85, 1.69, 38.1], [-3.57, 11.14, 37.75], [-5.2, 8.88, 37.75], [2.8, 6.59, 37.19], [1.18, 4.32, 37.19], [-1.28, 3.21, 36.84], [3.11, 4.66, 36.38], [-0.39, 4.87, 36.25], [-2.56, 1.83, 36.25], [0.37, 2.03, 36.13], [-3.74, 9.56, 35.67], [-7.83, 6.18, 35.32], [-6.2, 8.44, 35.32], [-1.45, 1.62, 34.76], [0.18, 3.89, 34.76], [2.63, 5.01, 34.41], [-6.01, 6.59, 33.95], [1.74, 3.35, 33.82], [-0.43, 0.31, 33.82], [0.98, 6.18, 33.69], [0.85, 1.69, 33.23], [-3.57, 11.14, 32.89], [-5.2, 8.88, 32.89], [2.8, 6.59, 32.32], [1.18, 4.32, 32.32], [-1.28, 3.21, 31.98], [3.11, 4.66, 31.52], [-0.39, 4.87, 31.39], [-2.56, 1.83, 31.39], [0.37, 2.03, 31.26], [-3.74, 9.56, 30.8], [-7.82, 6.18, 30.48], [-6.21, 8.44, 30.47], [-1.43, 1.61, 29.88], [0.18, 3.87, 29.87], [2.62, 5.02, 29.5], [-5.99, 6.59, 29.09], [1.75, 3.36, 28.95], [3.92, 6.36, 28.98], [0.99, 6.21, 28.83], [0.87, 1.67, 28.38], [-3.48, 11.17, 28.17], [-5.22, 8.74, 28.16], [2.91, 6.66, 27.33], [1.22, 4.27, 27.34], [-1.19, 3.15, 26.93], [3.15, 4.78, 26.38], [-0.37, 4.92, 26.65], [1.71, 7.94, 26.64], [0.47, 1.81, 26.45], [-3.78, 9.54, 26.16], [-7.9, 5.99, 25.73], [-6.09, 8.45, 25.56], [-5.94, 4.52, 44.35], [-4.03, 7.2, 44.35], [-1.58, 8.02, 44.0], [-1.5, 3.38, 43.71], [-2.57, 6.48, 43.49], [-0.46, 9.45, 43.48], [-3.23, 9.19, 43.56], [-3.3, 4.65, 43.35], [0.65, 8.13, 42.64], [-0.98, 5.87, 42.64], [-1.41, 9.66, 41.94], [-3.08, 7.32, 41.95], [-5.49, 6.22, 41.73], [-1.13, 7.69, 41.29], [-4.64, 7.92, 41.13], [-2.48, 10.94, 41.12], [-3.89, 5.08, 40.96], [0.49, 6.53, 40.52], [-3.54, 3.15, 40.18], [-1.95, 5.37, 40.18], [-5.68, 4.67, 39.62], [-4.09, 6.9, 39.62], [-1.62, 8.04, 39.28], [-1.76, 3.55, 38.81], [-2.51, 6.38, 38.69], [-4.68, 3.35, 38.69], [-3.27, 9.22, 38.56], [-3.4, 4.72, 38.1], [0.68, 8.11, 37.75], [-0.95, 5.84, 37.75], [-1.45, 9.63, 37.19], [-3.07, 7.36, 37.19], [-5.53, 6.24, 36.84], [-1.14, 7.7, 36.38], [-4.64, 7.9, 36.25], [-6.81, 4.87, 36.25], [-3.88, 5.07, 36.13], [0.51, 6.52, 35.67], [-3.58, 3.14, 35.32], [-1.95, 5.41, 35.32], [-5.7, 4.66, 34.76], [-4.07, 6.93, 34.76], [-1.62, 8.04, 34.41], [-1.76, 3.55, 33.95], [-2.51, 6.38, 33.82], [-4.68, 3.35, 33.82], [-3.27, 9.22, 33.69], [-3.4, 4.72, 33.23], [0.68, 8.11, 32.89], [-0.95, 5.84, 32.89], [-1.45, 9.63, 32.32], [-3.07, 7.36, 32.32], [-5.53, 6.24, 31.98], [-1.14, 7.7, 31.52], [-4.64, 7.9, 31.39], [-6.81, 4.87, 31.39], [-3.88, 5.07, 31.26], [0.51, 6.52, 30.8], [-3.57, 3.15, 30.47], [-1.96, 5.39, 30.48], [-5.68, 4.65, 29.87], [-4.06, 6.91, 29.88], [-1.64, 8.04, 29.5], [-1.76, 3.54, 29.1], [-2.5, 6.37, 28.98], [-4.68, 3.35, 28.94], [-3.29, 9.21, 28.84], [-3.37, 4.71, 28.38], [0.81, 8.2, 28.16], [-0.94, 5.75, 28.16], [-1.39, 9.6, 27.33], [-3.09, 7.24, 27.32], [-5.46, 6.19, 26.98], [-1.22, 7.61, 26.42], [-4.69, 7.96, 26.64], [-2.51, 10.92, 26.65], [-3.63, 5.06, 26.41], [0.51, 6.57, 26.21], [-3.56, 3.0, 25.55], [-1.78, 5.55, 25.71]], "relaxed_positions_A": [[-1.0, 5.33, 6.85], [-5.64, 6.25, 7.76], [-3.41, 9.49, 7.77], [-5.28, 8.42, 7.22], [0.04, 2.18, 9.03], [-1.89, 5.83, 8.87], [2.13, 3.02, 9.05], [2.25, 5.28, 9.12], [-5.29, 8.34, 10.91], [-3.12, 9.09, 10.87], [-5.27, 6.08, 10.91], [-0.98, 5.32, 10.94], [2.21, 5.33, 12.76], [2.17, 3.04, 12.79], [-2.08, 6.07, 12.79], [0.01, 2.26, 12.81], [-1.03, 5.29, 14.63], [-5.29, 6.07, 14.65], [-3.12, 9.11, 14.65], [-5.25, 8.37, 14.68], [0.04, 2.3, 16.49], [-2.08, 6.07, 16.52], [2.17, 3.04, 16.52], [2.18, 5.29, 16.54], [-5.28, 8.33, 18.36], [-3.12, 9.11, 18.38], [-5.29, 6.07, 18.38], [-1.0, 5.33, 18.41], [2.19, 5.35, 20.25], [-6.32, 9.13, 20.26], [-2.08, 6.09, 20.25], [0.03, 2.26, 20.25], [-1.03, 5.33, 22.09], [-5.34, 6.08, 21.99], [-3.12, 9.1, 22.15], [-5.24, 8.34, 22.14], [-0.08, 2.36, 23.89], [4.22, 6.12, 23.84], [-6.38, 9.03, 23.95], [2.15, 5.18, 24.07], [-7.42, 5.33, 6.85], [0.78, 6.25, 7.76], [-1.33, 3.42, 7.77], [-3.2, 2.35, 7.22], [-2.04, 8.26, 9.03], [-3.97, 11.91, 8.87], [0.05, 9.09, 9.05], [-4.16, 5.28, 9.12], [1.13, 8.34, 10.91], [-1.04, 3.02, 10.87], [1.15, 6.08, 10.91], [-7.4, 5.32, 10.94], [-4.21, 5.33, 12.76], [0.09, 9.11, 12.79], [4.34, 6.07, 12.79], [-2.07, 8.33, 12.81], [-3.11, 11.37, 14.63], [1.13, 6.07, 14.65], [-1.04, 3.04, 14.65], [-3.17, 2.3, 14.68], [-2.04, 8.37, 16.49], [4.34, 6.07, 16.52], [0.09, 9.11, 16.52], [-4.24, 5.29, 16.54], [1.14, 8.33, 18.36], [-1.04, 3.04, 18.38], [1.13, 6.07, 18.38], [-7.42, 5.33, 18.41], [-4.19, 5.31, 20.2], [0.08, 9.09, 20.26], [4.33, 6.06, 20.25], [-2.08, 8.35, 20.28], [-3.13, 11.36, 22.09], [1.16, 6.06, 22.19], [-1.09, 3.08, 22.03], [-3.17, 2.29, 22.15], [-1.9, 8.36, 23.93], [-2.29, 6.05, 23.83], [-4.15, 3.25, 23.93], [-4.49, 5.45, 24.01], [-1.67, 1.47, 44.36], [0.24, 4.14, 44.37], [2.69, 4.96, 44.02], [-5.73, 6.4, 43.73], [1.7, 3.43, 43.5], [3.81, 6.4, 43.5], [1.04, 6.14, 43.58], [0.97, 1.6, 43.36], [-3.58, 11.15, 42.65], [-5.2, 8.89, 42.66], [2.86, 6.61, 41.96], [1.19, 4.27, 41.96], [-1.22, 3.17, 41.74], [3.14, 4.64, 41.3], [-0.37, 4.86, 41.14], [1.79, 7.89, 41.14], [0.38, 2.02, 40.97], [-3.74, 9.55, 40.53], [-7.77, 6.17, 40.19], [-6.18, 8.39, 40.2], [-1.41, 1.62, 39.63], [0.18, 3.84, 39.63], [2.65, 4.99, 39.29], [-5.99, 6.57, 38.83], [1.76, 3.33, 38.7], [-0.41, 0.29, 38.7], [1.01, 6.16, 38.58], [0.87, 1.67, 38.11], [-3.55, 11.13, 37.77], [-5.18, 8.86, 37.77], [2.83, 6.57, 37.2], [1.2, 4.31, 37.21], [-1.26, 3.19, 36.86], [3.13, 4.65, 36.4], [-0.36, 4.85, 36.27], [-2.54, 1.81, 36.27], [0.39, 2.02, 36.14], [-3.72, 9.54, 35.68], [-7.81, 6.16, 35.33], [-6.18, 8.43, 35.33], [-1.43, 1.61, 34.77], [0.2, 3.87, 34.77], [2.65, 4.99, 34.43], [-5.99, 6.57, 33.96], [1.76, 3.33, 33.84], [-0.41, 0.29, 33.84], [1.01, 6.16, 33.71], [0.87, 1.67, 33.25], [-3.55, 11.13, 32.9], [-5.18, 8.86, 32.9], [2.83, 6.57, 32.34], [1.2, 4.31, 32.34], [-1.26, 3.19, 31.99], [3.13, 4.65, 31.53], [-0.36, 4.85, 31.4], [-2.54, 1.81, 31.4], [0.39, 2.02, 31.28], [-3.72, 9.54, 30.81], [-7.8, 6.17, 30.51], [-6.19, 8.43, 30.5], [-1.41, 1.59, 29.9], [0.2, 3.84, 29.9], [2.64, 5.01, 29.53], [-5.98, 6.58, 29.1], [1.76, 3.34, 28.96], [3.94, 6.35, 29.0], [1.01, 6.2, 28.83], [0.88, 1.65, 28.4], [-3.45, 11.16, 28.21], [-5.22, 8.7, 28.2], [2.92, 6.65, 27.35], [1.25, 4.28, 27.37], [-1.17, 3.15, 26.96], [3.17, 4.78, 26.36], [-0.36, 4.91, 26.68], [1.72, 7.94, 26.66], [0.48, 1.79, 26.46], [-3.78, 9.53, 26.22], [-7.89, 5.97, 25.76], [-6.08, 8.43, 25.58], [-5.92, 4.51, 44.36], [-4.01, 7.18, 44.37], [-1.56, 8.0, 44.02], [-1.48, 3.36, 43.73], [-2.55, 6.47, 43.5], [-0.44, 9.43, 43.5], [-3.21, 9.18, 43.58], [-3.28, 4.63, 43.36], [0.67, 8.12, 42.65], [-0.95, 5.85, 42.66], [-1.39, 9.65, 41.96], [-3.06, 7.3, 41.96], [-5.47, 6.2, 41.74], [-1.11, 7.67, 41.3], [-4.62, 7.9, 41.14], [-2.46, 10.92, 41.14], [-3.87, 5.06, 40.97], [0.51, 6.52, 40.53], [-3.52, 3.13, 40.19], [-1.93, 5.36, 40.2], [-5.66, 4.66, 39.63], [-4.07, 6.88, 39.63], [-1.6, 8.03, 39.29], [-1.74, 3.54, 38.83], [-2.49, 6.37, 38.7], [-4.66, 3.33, 38.7], [-3.24, 9.2, 38.58], [-3.38, 4.71, 38.11], [0.7, 8.09, 37.77], [-0.93, 5.83, 37.77], [-1.42, 9.61, 37.2], [-3.05, 7.34, 37.21], [-5.51, 6.23, 36.86], [-1.12, 7.68, 36.4], [-4.61, 7.89, 36.27], [-6.79, 4.85, 36.27], [-3.86, 5.05, 36.14], [0.53, 6.51, 35.68], [-3.56, 3.12, 35.33], [-1.93, 5.39, 35.33], [-5.68, 4.64, 34.77], [-4.05, 6.91, 34.77], [-1.6, 8.03, 34.43], [-1.74, 3.54, 33.96], [-2.49, 6.37, 33.84], [-4.66, 3.33, 33.84], [-3.24, 9.2, 33.71], [-3.38, 4.71, 33.25], [0.7, 8.09, 32.9], [-0.93, 5.83, 32.9], [-1.42, 9.61, 32.34], [-3.05, 7.34, 32.34], [-5.51, 6.23, 31.99], [-1.12, 7.68, 31.53], [-4.61, 7.89, 31.4], [-6.79, 4.85, 31.4], [-3.86, 5.05, 31.28], [0.53, 6.51, 30.81], [-3.56, 3.13, 30.51], [-1.94, 5.38, 30.51], [-5.65, 4.64, 29.9], [-4.04, 6.9, 29.9], [-1.62, 8.03, 29.52], [-1.75, 3.53, 29.1], [-2.47, 6.36, 28.99], [-4.66, 3.33, 28.96], [-3.27, 9.18, 28.84], [-3.36, 4.71, 28.4], [0.87, 8.21, 28.21], [-0.93, 5.7, 28.22], [-1.38, 9.58, 27.36], [-3.08, 7.23, 27.35], [-5.44, 6.17, 27.02], [-1.24, 7.6, 26.37], [-4.7, 7.95, 26.66], [-2.5, 10.9, 26.67], [-3.63, 5.06, 26.43], [0.5, 6.58, 26.29], [-3.55, 2.99, 25.57], [-1.77, 5.55, 25.75]], "largest_force_eV_per_A": 0.042}, "run_times": ["structure search with the learned potential PET-MAD and D3 (240 atoms): 530 s on 16 vCPUs (AMD EPYC).", "r²SCAN+rVV10 potentials and edges of a bulk crystal in our DFT code, 2 runs (8 to 20 atoms): 5 to 6 s each on 16 vCPUs (AMD EPYC).", "HSE06 band edges of a bulk crystal in our DFT code, 2 runs (8 to 20 atoms): 11 to 15 s each on 16 vCPUs (AMD EPYC).", "r²SCAN+rVV10 relaxation of a slab in our DFT code, 3 runs (80 to 240 atoms): 72 to 1,277 s each on 16 vCPUs (Intel Xeon).", "r²SCAN+rVV10 single point of a slab in our DFT code, 3 runs (80 to 240 atoms): 45 to 350 s each on 16 vCPUs (Intel Xeon)."]}